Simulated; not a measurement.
{"material": "Fm-3m CeO₂(111) on C2/c LaNbO₄(22-1)", "family": "junctions of semiconductors and insulators", "design": {"substrate": "LaNbO4", "film": "CeO2", "fit": 1}, "method": "One abrupt interface between two stoichiometric slabs in vacuum, at 0 K, with the film strained to the substrate. Indices are on the axes of each space group's standard setting. Each crystal was relaxed beforehand in r²SCAN+rVV10 in VASP. The learned potential PET-MAD ranked its faces and endings, and with D3 chose the arrangement, and but for magnetic metals and some other magnets set the film's thinning and inner displacements and each slab's far face, which DFT holds as they are. r²SCAN+rVV10 in our DFT code (PAW, 480 eV, dipole correction) relaxed up to 6 Å on each side of the interface, and the same atoms of each slab alone, for up to three pairs of endings. The values are those of the pair with the highest work of separation less the cost of its two cuts, which is the potential's less what the bare slabs gain in DFT. Band edges are those of the unstrained bulk crystals in HSE06, plus any spin–orbit shift from r²SCAN in VASP, lined up by the atoms' potentials in each slab's middle, and followed to the interface along any field there.", "check_against_measurements": {"summary": "The valence offsets were compared with published measurements on 103 pairs, whatever face was measured, and the conduction offsets on 40, many of them derived from measured gaps. They were 0.91 and 0.93 eV off (root mean square). Half of the valence offsets were within 0.38 eV, but 19 missed by over 1 eV, and the worst by 3.9 eV. Sorted afterwards, those with a face that is said to be made neutral by a partly filled plane, or with a warning of a field, did no better than predicting no change, and those with a gap of over 6 eV were about 1.2 eV off. The work and the dipole are unchecked. About a fifth of the library was added after this comparison: most of its magnets, ordered alloys and semimetals, every crystal of over 24 atoms, and those with Pr, Nd or a noble gas.", "properties": {"valence offset": {"bar": "missed, with a mean error in a change of 0.92 eV, against a bar of 0.35 and 1.76 for predicting no change", "least_change_taken_as_resolved": "0.95 eV"}, "conduction offset": {"bar": "missed, with a mean error in a change of 0.70 eV, against a bar of 0.35 and 1.42 for predicting no change", "least_change_taken_as_resolved": "0.95 eV"}}}, "known_limit": "Our DFT code often warns that a k-mesh, which is shifted off Γ, lacks the crystal's symmetry. For 107 bulk crystals with that warning, the HSE06 gaps were within 0.1 eV of VASP's. Its effect on the slabs is untested.", "warnings": ["Nothing tests how far the two crystals would react in time, or whether this interface could be grown. Other faces, endings or oxygen contents can give very different values."], "caution": "Some of these results are doubtful; see the notes after them.", "substrate": {"formula": "LaNbO4", "space_group": "C2/c", "lattice_lengths_A": [7.321, 11.467, 5.193], "face": "(22-1)", "cells_in_the_ending": 1, "outer_planes_before_relaxing": "O, O₃ at 1.1 Å, La₂Nb₂ at 1.7 Å, O₃ at 2.3 Å (the cut goes through a plane of O₂, and leaves it partly filled, with O)", "on_the_relaxed_bare_face": "each element's outermost atom lies at a depth of 0.0 Å for O, 1.6 Å for Nb and 1.7 Å for La", "hse06_gap_eV": 5.26, "r2scan_rvv10_gap_without_spin_orbit_coupling_eV": 4.21, "spin_orbit_coupling_included": true, "bare_ionisation_energy_eV": 7.67, "bare_electron_affinity_eV": 2.41}, "film": {"formula": "CeO2", "space_group": "Fm-3m", "lattice_lengths_A": [5.422, 5.422, 5.422], "face": "(111)", "cells_in_the_ending": 1, "outer_planes_before_relaxing": "O, Ce at 0.8 Å, O at 1.6 Å", "on_the_relaxed_bare_face": "each element's outermost atom lies at a depth of 0.0 Å for O and 0.7 Å for Ce", "note": "The lattice lengths are the unstrained crystal's, and the bare levels the strained film's.", "hse06_gap_eV": 3.48, "r2scan_rvv10_gap_without_spin_orbit_coupling_eV": 2.23, "spin_orbit_coupling_included": true, "bare_ionisation_energy_eV": 7.03, "bare_electron_affinity_eV": 3.56}, "fit": "4 cells of CeO₂(111) on 1 of LaNbO₄(22-1), with [1-21] along [1-10], in 53.6 Å² and 144 atoms; the film is strained by +4.5% and +0.7% in the plane and −2.5% along its normal", "values": {"valence_offset_eV": -0.1, "conduction_offset_eV": -1.88, "work_of_separation_J_per_m2": 2.06, "shortest_distance_across_A": 1.92, "interface_dipole_eV": -0.74, "alignment": "between types I and II, as the two valence edges are nearly level"}, "standard_errors": {}, "definitions": {"valence_offset_eV": "The film's valence edge less the substrate's.", "conduction_offset_eV": "The film's conduction edge less the substrate's.", "work_of_separation_J_per_m2": "The energy to part the interface into two relaxed slabs, with the film still strained.", "shortest_distance_across_A": "The shortest distance between an atom of the substrate and one of the film.", "interface_dipole_eV": "How far joining raises the film's levels against the substrate's, from where a common vacuum level puts them."}, "search": ["the learned potential PET-MAD, with D3's dispersion, relaxed 32 placings, and has a work of separation of 2.15 J/m² for this one", "LaNbO₄ ends, before relaxing and in one cell of its face, in O, O₃ at 1.1 Å, La₂Nb₂ at 1.7 Å, O₃ at 2.3 Å (the cut goes through a plane of O₂, and leaves it partly filled, with O)", "CeO₂ ends, before relaxing and in one cell of its face, in O, Ce at 0.8 Å, O at 1.6 Å"], "other_endings": [], "bonding": "shortest distance across 1.92 Å (O–Nb, the film's atom first); contacts within 1.17 times their covalent radii and 0.7 Å of both atoms' shortest: O–Nb 3.7 per nm² at 1.92–2.28 Å, Ce–O 7.5 per nm² at 2.08–2.56 Å, O–La 3.7 per nm² at 2.46–2.49 Å", "structure": {"cell_A": [[6.802, 0.0, 0.0], [-0.288, 7.874, 0.0], [0.0, 0.0, 50.4]], "symbols": "O O O O Nb La La Nb O O O O O O O O Nb La La Nb O O O O O O O O Nb La La Nb O O O O O O O O Nb La La Nb O O O O O O O O Nb La La Nb O O O O O O O O Nb La La Nb O O O O O Ce O O Ce O O Ce O O Ce O O Ce O O Ce O O Ce O O Ce O O Ce O O Ce O O Ce O O Ce O O Ce O O Ce O O Ce O O Ce O O Ce O O Ce O O Ce O O Ce O O Ce O O Ce O O Ce O O Ce O", "substrate_atoms": 72, "positions_from_the_learned_potential_A": [[1.87, 7.77, 7.19], [0.3, 2.49, 8.1], [4.85, 0.4, 8.27], [4.54, 3.75, 8.42], [5.47, 2.11, 8.8], [2.17, 3.86, 8.88], [5.45, 6.08, 8.92], [2.24, 7.87, 8.88], [3.09, 6.15, 9.28], [2.92, 1.81, 9.56], [0.5, 7.46, 9.58], [0.18, 4.46, 10.18], [5.69, 1.82, 10.62], [5.03, 6.43, 11.17], [2.73, 4.32, 11.21], [2.5, 7.76, 11.55], [3.3, 6.07, 11.79], [0.31, 0.21, 11.88], [3.7, 2.14, 11.98], [0.37, 4.14, 12.01], [1.19, 2.46, 12.39], [0.95, 5.86, 12.59], [5.45, 3.86, 12.61], [5.13, 0.62, 13.31], [3.54, 5.84, 13.61], [3.21, 2.64, 14.3], [0.92, 0.58, 14.31], [0.65, 4.03, 14.54], [1.48, 2.33, 14.87], [4.97, 4.3, 14.97], [1.59, 6.27, 15.03], [5.37, 0.37, 15.13], [5.9, 6.55, 15.46], [5.92, 2.12, 15.68], [3.63, 0.06, 15.7], [3.02, 4.73, 16.39], [1.71, 2.08, 16.69], [1.1, 6.76, 17.38], [5.61, 4.69, 17.39], [5.63, 0.27, 17.62], [6.17, 6.44, 17.95], [3.14, 0.54, 18.05], [6.56, 2.51, 18.11], [3.25, 4.49, 18.21], [4.07, 2.79, 18.54], [3.81, 6.24, 18.76], [1.52, 4.17, 18.78], [1.19, 0.97, 19.47], [6.4, 6.2, 19.77], [6.07, 3.04, 20.42], [3.86, 0.92, 20.43], [3.51, 4.37, 20.67], [4.34, 2.67, 21.0], [1.02, 4.67, 21.17], [4.45, 6.59, 21.2], [1.42, 0.69, 21.29], [1.98, 6.88, 21.4], [2.0, 2.46, 21.79], [6.48, 0.38, 21.83], [5.93, 5.09, 22.65], [4.6, 2.45, 22.8], [3.97, 7.01, 23.51], [1.76, 5.17, 23.63], [1.68, 0.55, 23.64], [2.29, 6.87, 24.27], [5.97, 0.86, 24.19], [2.64, 2.86, 24.21], [6.07, 4.83, 24.5], [0.16, 3.14, 24.77], [-0.1, 6.6, 24.96], [4.3, 4.52, 24.95], [3.87, 1.1, 25.23], [0.32, 6.6, 43.21], [6.04, 4.74, 42.52], [4.85, 6.66, 41.74], [6.05, 4.73, 40.27], [4.84, 6.7, 39.5], [0.3, 6.71, 38.76], [4.84, 6.74, 37.22], [0.3, 6.74, 36.46], [6.04, 4.77, 35.71], [0.3, 6.74, 34.17], [6.04, 4.77, 33.41], [4.83, 6.74, 32.65], [6.06, 4.78, 31.12], [4.82, 6.78, 30.38], [0.21, 6.8, 29.61], [4.72, 6.79, 27.99], [0.23, 6.81, 27.34], [6.13, 4.81, 26.72], [0.47, 2.67, 43.21], [6.19, 0.8, 42.52], [4.99, 2.72, 41.74], [6.19, 0.8, 40.27], [4.98, 2.77, 39.5], [0.45, 2.78, 38.76], [4.98, 2.81, 37.22], [0.44, 2.8, 36.46], [6.18, 0.83, 35.71], [0.45, 2.81, 34.17], [6.19, 0.83, 33.41], [4.98, 2.8, 32.65], [6.2, 0.88, 31.13], [4.97, 2.83, 30.39], [0.44, 2.83, 29.56], [4.91, 2.86, 28.06], [0.43, 2.88, 27.35], [6.28, 0.94, 26.61], [3.8, 4.64, 43.21], [2.71, 2.77, 42.52], [1.52, 4.69, 41.74], [2.72, 2.77, 40.27], [1.51, 4.73, 39.5], [3.78, 4.75, 38.76], [1.51, 4.77, 37.22], [3.77, 4.77, 36.46], [2.71, 2.8, 35.71], [3.78, 4.77, 34.17], [2.71, 2.8, 33.41], [1.51, 4.77, 32.65], [2.7, 2.83, 31.11], [1.5, 4.81, 30.38], [3.81, 4.8, 29.62], [1.57, 4.96, 28.14], [3.78, 4.78, 27.35], [2.54, 3.0, 26.61], [3.94, 0.7, 43.21], [2.57, 6.71, 42.52], [1.66, 0.76, 41.74], [2.58, 6.7, 40.27], [1.65, 0.8, 39.5], [3.92, 0.81, 38.76], [1.65, 0.84, 37.22], [3.92, 0.83, 36.46], [2.57, 6.74, 35.71], [3.92, 0.84, 34.17], [2.57, 6.74, 33.41], [1.65, 0.83, 32.65], [2.54, 6.76, 31.1], [1.65, 0.86, 30.37], [3.94, 0.87, 29.66], [1.73, 0.79, 28.07], [3.91, 0.93, 27.32], [2.44, 6.67, 26.15]], "relaxed_positions_A": [[1.87, 7.77, 7.19], [0.3, 2.49, 8.1], [4.85, 0.4, 8.27], [4.54, 3.75, 8.42], [5.47, 2.11, 8.8], [2.17, 3.86, 8.88], [5.45, 6.08, 8.92], [2.24, 7.87, 8.88], [3.09, 6.15, 9.28], [2.92, 1.81, 9.56], [0.5, 7.46, 9.58], [0.18, 4.46, 10.18], [5.69, 1.82, 10.62], [5.03, 6.43, 11.17], [2.73, 4.32, 11.21], [2.5, 7.76, 11.55], [3.3, 6.07, 11.79], [0.31, 0.21, 11.88], [3.7, 2.14, 11.98], [0.37, 4.14, 12.01], [1.19, 2.46, 12.39], [0.95, 5.86, 12.59], [5.45, 3.86, 12.61], [5.13, 0.62, 13.31], [3.54, 5.84, 13.61], [3.21, 2.64, 14.3], [0.92, 0.58, 14.31], [0.65, 4.03, 14.54], [1.48, 2.33, 14.87], [4.97, 4.3, 14.97], [1.59, 6.27, 15.03], [5.37, 0.37, 15.13], [5.9, 6.55, 15.46], [5.92, 2.12, 15.68], [3.63, 0.06, 15.7], [3.02, 4.73, 16.39], [1.71, 2.08, 16.69], [1.1, 6.76, 17.38], [5.61, 4.69, 17.39], [5.63, 0.27, 17.62], [6.17, 6.44, 17.95], [3.14, 0.54, 18.05], [6.56, 2.51, 18.11], [3.25, 4.49, 18.21], [4.07, 2.79, 18.54], [3.81, 6.24, 18.76], [1.52, 4.17, 18.78], [1.19, 0.97, 19.47], [6.4, 6.2, 19.77], [6.08, 3.03, 20.45], [3.82, 0.93, 20.47], [3.51, 4.37, 20.71], [4.35, 2.68, 21.01], [1.03, 4.67, 21.15], [4.45, 6.6, 21.18], [1.42, 0.7, 21.28], [1.98, 6.88, 21.49], [1.98, 2.46, 21.83], [6.48, 0.39, 21.83], [5.92, 5.08, 22.67], [4.61, 2.48, 22.83], [3.99, 7.01, 23.54], [1.72, 5.16, 23.68], [1.68, 0.55, 23.71], [2.31, 6.86, 24.27], [5.99, 0.87, 24.18], [2.65, 2.86, 24.21], [6.07, 4.84, 24.5], [0.15, 3.14, 24.83], [-0.12, 6.6, 25.01], [4.28, 4.56, 24.99], [3.89, 1.13, 25.27], [0.32, 6.62, 43.24], [6.04, 4.75, 42.55], [4.84, 6.67, 41.77], [6.05, 4.75, 40.3], [4.83, 6.71, 39.53], [0.3, 6.73, 38.79], [4.83, 6.75, 37.25], [0.3, 6.75, 36.49], [6.04, 4.78, 35.74], [0.3, 6.75, 34.2], [6.04, 4.78, 33.44], [4.83, 6.75, 32.68], [6.05, 4.79, 31.16], [4.81, 6.79, 30.39], [0.2, 6.81, 29.63], [4.71, 6.8, 28.03], [0.23, 6.82, 27.35], [6.12, 4.81, 26.78], [0.46, 2.68, 43.24], [6.18, 0.81, 42.55], [4.99, 2.74, 41.77], [6.19, 0.81, 40.3], [4.98, 2.78, 39.53], [0.44, 2.79, 38.79], [4.98, 2.82, 37.25], [0.44, 2.81, 36.49], [6.18, 0.84, 35.74], [0.44, 2.82, 34.2], [6.18, 0.85, 33.44], [4.98, 2.81, 32.68], [6.19, 0.88, 31.16], [4.97, 2.84, 30.41], [0.45, 2.84, 29.59], [4.92, 2.86, 28.09], [0.42, 2.89, 27.36], [6.28, 0.94, 26.66], [3.79, 4.65, 43.24], [2.71, 2.78, 42.55], [1.51, 4.7, 41.77], [2.72, 2.78, 40.3], [1.5, 4.75, 39.53], [3.77, 4.76, 38.79], [1.5, 4.79, 37.25], [3.77, 4.78, 36.49], [2.71, 2.81, 35.74], [3.77, 4.79, 34.2], [2.71, 2.81, 33.44], [1.5, 4.78, 32.68], [2.7, 2.84, 31.15], [1.5, 4.82, 30.39], [3.81, 4.8, 29.65], [1.58, 4.98, 28.17], [3.78, 4.79, 27.35], [2.54, 3.01, 26.66], [3.94, 0.71, 43.24], [2.57, 6.72, 42.55], [1.66, 0.77, 41.77], [2.57, 6.71, 40.3], [1.65, 0.81, 39.53], [3.92, 0.82, 38.79], [1.65, 0.85, 37.25], [3.91, 0.85, 36.49], [2.56, 6.75, 35.74], [3.92, 0.85, 34.2], [2.57, 6.75, 33.44], [1.65, 0.84, 32.68], [2.54, 6.77, 31.13], [1.65, 0.87, 30.39], [3.94, 0.88, 29.68], [1.73, 0.79, 28.1], [3.92, 0.93, 27.33], [2.45, 6.69, 26.18]], "largest_force_eV_per_A": 0.016}, "notes_on_the_results": {"warnings": ["LaNbO₄'s bare levels, and so the dipole, are those of its partly filled plane, and may be far from a real surface's. So may the line-up, where the crystals hardly bond.", "The joined cell has rearranged, moving an atom of O in LaNbO₄ by 2.8 Å, and another search could end elsewhere.", "The crystals have begun to react or mix, and the values include that. These atoms have lost at least half of their shortest bonds to their own crystal, and are bonded to the other: 1 O of LaNbO₄ (from Nb to Ce)."]}, "run_times": ["structure search with the learned potential PET-MAD and D3 (144 atoms): 314 s on 16 vCPUs (AMD EPYC).", "r²SCAN+rVV10 potentials and edges of a bulk crystal in our DFT code (12 atoms): 7 s on 16 vCPUs (AMD EPYC).", "HSE06 band edges of a bulk crystal in our DFT code (12 atoms): 18 s on 16 vCPUs (Intel Xeon).", "r²SCAN+rVV10 potentials and edges of a bulk crystal in our DFT code (3 atoms): 14 s on 16 vCPUs (AMD EPYC).", "HSE06 band edges of a bulk crystal in our DFT code (3 atoms): 74 s on 16 vCPUs (AMD EPYC).", "r²SCAN+rVV10 relaxation of a slab in our DFT code, 3 runs (72 to 144 atoms): 602 to 5,925 s each on 16 vCPUs (AMD EPYC, Intel Xeon).", "r²SCAN+rVV10 single point of a slab in our DFT code, 2 runs (72 to 144 atoms): 604 to 7,590 s each on 16 vCPUs (Intel Xeon).", "r²SCAN+rVV10 relaxation of a slab in our DFT code (72 atoms): 50 s on 16 vCPUs (AMD EPYC).", "r²SCAN+rVV10 single point of a slab in our DFT code (72 atoms): 50 s on 16 vCPUs (Intel Xeon)."]}